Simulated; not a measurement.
{"material": "P-6m2 WC(10-11) on R-3m GeSb₂Te₄(0001)", "family": "metals on semiconductors and insulators", "design": {"substrate": "GeSb2Te4", "film": "WC", "fit": 1}, "method": "One abrupt interface between two stoichiometric slabs in vacuum, at 0 K, with the film strained to the substrate. Indices are on the axes of each space group's standard setting. Each crystal was relaxed beforehand in r²SCAN+rVV10 in VASP. The learned potential PET-MAD ranked its faces and endings, and with D3 chose the arrangement, and but for magnetic metals and some other magnets set the film's thinning and inner displacements and each slab's far face, which DFT holds as they are. r²SCAN+rVV10 in our DFT code (PAW, 480 eV, dipole correction) relaxed up to 6 Å on each side of the interface, and the same atoms of each slab alone, for up to three pairs of endings. The values are those of the pair with the highest work of separation less the cost of its two cuts, which is the potential's less what the bare slabs gain in DFT. Band edges are those of the unstrained bulk crystals in HSE06, plus any spin–orbit shift, lined up by the atoms' potentials in each slab's middle, and followed to the interface along any field there. The spin–orbit shifts of GeSb₂Te₄ are HSE06's own, on that build. They're how far the whole zone's edges move, against the mean potential, when the coupling is turned on.", "check_against_measurements": {"summary": "The barriers were compared with published measurements on 249 pairs, whatever face was measured and with a pair's two barriers related by its measured gap, and were 0.45 eV off for electrons and 0.53 for holes (root mean square), with the largest misses on wide gaps. Their differences between two substrates under one metal beat predicting none, though for electrons only narrowly without the gaps of over 5 eV, but those between two metals on one substrate didn't: they were 0.44 eV off against 0.38, though 70% of those measured at 0.2 eV or more had the right sign. The works were compared with those of 62 pairs, mostly from liquid drops on ceramics or glass and then raised by 28% (the median by which the solid metals' calculated surface energies exceed their liquids' measured surface tensions), and were 0.76 J/m² too high on average, most of all on nitrides, SiC and diamond, and their differences were worse than predicting none (1.04 against 0.54 J/m²). The dipole is unchecked. Where two metals' barriers were calculated to differ by 0.65 eV or more, the measured difference was typically a third of that, so a ranking of metals is the calculation's, and may not hold in real contacts. The 25 electron barriers that were calculated at 0.6 eV or less, with 1.5 eV or more for holes, were 0.5 eV too low on average. About a fifth of the library was added after this comparison: most of its magnets, ordered alloys and semimetals, every crystal of over 24 atoms, and those with Pr, Nd or a noble gas. Eleven electron barriers with those metals, seven of them Cr's, were then 0.77 eV off, or 0.43 without Cr on BN, which was 2.2 eV too low. Three more were stopped unfinished.", "properties": {"electron barrier": {"bar": "missed, with an error in a change of substrate of 0.63 eV, against a bar of 0.40 and 1.31 for predicting no change", "least_change_taken_as_resolved": "0.65 eV"}, "hole barrier": {"bar": "missed, with an error in a change of substrate of 0.80 eV, against a bar of 0.40 and 1.71 for predicting no change", "least_change_taken_as_resolved": "0.8 eV"}}, "failed": {"a barrier's change between two metals on one substrate": "an error of 0.44 eV, against a bar of 0.40 and 0.38 for predicting no change", "work of separation": "an error in a change of 1.04 J/m², against a bar of 0.45 and 0.54 for predicting no change"}}, "known_limit": "Against measurements of liquid metals on crystals with a gap, this method's works of separation did worse than predicting no change. They are those of ideal, clean faces, and can be many times the measured ones, above all on diamond, SiC and nitrides. Our DFT code often warns that a k-mesh, which is shifted off Γ, lacks the crystal's symmetry. For 107 bulk crystals with that warning, the HSE06 gaps were within 0.1 eV of VASP's. Its effect on the slabs is untested.", "warnings": ["GeSb₂Te₄ is a small ordered cell, which stands for a crystal whose mixed atoms are usually disordered. Its gap and band edges may differ from a random one's by a few tenths of an eV.", "Nothing tests how far the two crystals would react in time, or whether this interface could be grown. Other faces, endings or oxygen contents can give very different values."], "caution": "Some of these results are doubtful; see the notes after them.", "substrate": {"formula": "GeSb2Te4", "space_group": "R-3m", "lattice_lengths_A": [4.26, 4.26, 41.25], "face": "(0001)", "cells_in_the_ending": 1, "outer_planes_before_relaxing": "Te, Sb at 1.7 Å", "on_the_relaxed_bare_face": "each element's outermost atom lies at a depth of 0.0 Å for Te, 1.7 Å for Sb and 5.4 Å for Ge", "hse06_gap_eV": 0.12, "r2scan_rvv10_gap_without_spin_orbit_coupling_eV": 0.31, "spin_orbit_coupling_included": true, "bare_ionisation_energy_eV": 4.61, "bare_electron_affinity_eV": 4.49}, "film": {"formula": "WC", "space_group": "P-6m2", "lattice_lengths_A": [2.905, 2.905, 2.833], "face": "(10-11)", "cells_in_the_ending": 1, "outer_planes_before_relaxing": "W, C at 0.3 Å, W at 1.9 Å, C at 2.2 Å", "on_the_relaxed_bare_face": "each element's outermost atom lies at a depth of 0.0 Å for W and 0.3 Å for C", "note": "The lattice lengths are the unstrained crystal's, and the bare levels the strained film's.", "bare_work_function_eV": 4.25}, "fit": "6 cells of WC(10-11) on 4 of GeSb₂Te₄(0001), with [10-1-2] along [10-10], in 62.9 Å² and 140 atoms; the film is strained by −2.2% and −2.6% in the plane and +1.4% along its normal", "values": {"electron_barrier_eV": null, "hole_barrier_eV": null, "work_of_separation_J_per_m2": 1.4, "shortest_distance_across_A": 2.74, "interface_dipole_eV": null}, "standard_errors": {"electron_barrier_eV": null, "hole_barrier_eV": null, "interface_dipole_eV": null}, "definitions": {"electron_barrier_eV": "The substrate's conduction edge less the Fermi level.", "hole_barrier_eV": "The Fermi level less the substrate's valence edge.", "work_of_separation_J_per_m2": "The energy to part the interface into two relaxed slabs, with the film still strained.", "shortest_distance_across_A": "The shortest distance between an atom of the substrate and one of the film.", "interface_dipole_eV": "How far joining raises the film's levels against the substrate's, from where a common vacuum level puts them.", "standard_errors": "Rough allowances for tied endings, a field in a slab, charge in r²SCAN's bands or a semimetal's gap on the k-mesh. They aren't statistical, and leave out the method's own error."}, "search": ["the learned potential PET-MAD, with D3's dispersion, relaxed 32 placings, and has a work of separation of 1.76 J/m² for this one", "GeSb₂Te₄ ends, before relaxing and in one cell of its face, in Te, Sb at 1.7 Å", "WC ends, before relaxing and in one cell of its face, in W, C at 0.3 Å, W at 1.9 Å, C at 2.2 Å"], "other_endings": [], "bonding": "shortest distance across 2.74 Å (W–Te, the film's atom first); contacts within 1.17 times their covalent radii and 0.7 Å of both atoms' shortest: W–Te 9.5 per nm² at 2.74–2.95 Å", "structure": {"cell_A": [[0.0, 7.378, 0.0], [-8.52, 0.0, 0.0], [0.0, 0.0, 51.84]], "symbols": "Te Sb Te Ge Te Sb Te Te Sb Te Ge Te Sb Te Te Sb Te Ge Te Sb Te Te Sb Te Ge Te Sb Te Te Sb Te Ge Te Sb Te Te Sb Te Ge Te Sb Te Te Sb Te Ge Te Sb Te Te Sb Te Ge Te Sb Te C W C W C W C W C W C W C W C W C W C W C W C W C W C W C W C W C W C W C W C W C W C W C W C W C W C W C W C W C W C W C W C W C W C W C W C W C W C W C W C W C W C W", "substrate_atoms": 56, "positions_from_the_learned_potential_A": [[-4.26, 2.46, 6.51], [-2.12, 1.23, 8.21], [-4.26, 0.0, 10.22], [-4.26, 2.46, 11.88], [-2.13, 1.23, 13.56], [-2.13, 3.69, 15.57], [-4.26, 2.46, 17.27], [-2.13, 1.23, 20.23], [-4.26, 0.0, 21.93], [-4.26, 2.46, 23.94], [-2.13, 1.23, 25.63], [-2.17, 3.62, 27.38], [-4.31, 2.49, 29.26], [-2.14, 1.22, 30.94], [-6.39, 6.15, 6.51], [-4.25, 4.92, 8.21], [-6.39, 3.69, 10.22], [-6.39, 6.15, 11.88], [-4.26, 4.92, 13.56], [-4.26, 7.38, 15.57], [-6.39, 6.15, 17.27], [-4.26, 4.92, 20.23], [-6.39, 3.69, 21.93], [-6.39, 6.15, 23.94], [-4.26, 4.92, 25.63], [-4.23, 7.31, 27.38], [-6.41, 6.32, 29.27], [-4.25, 4.9, 30.94], [-8.52, 2.46, 6.51], [-6.38, 1.23, 8.21], [-8.52, 0.0, 10.22], [-8.52, 2.46, 11.88], [-6.39, 1.23, 13.56], [-6.39, 3.69, 15.57], [-8.52, 2.46, 17.27], [-6.39, 1.23, 20.23], [-8.52, 0.0, 21.93], [-8.52, 2.46, 23.94], [-6.39, 1.23, 25.63], [-6.42, 3.74, 27.32], [-8.51, 2.64, 29.26], [-6.56, 1.24, 31.22], [-2.13, 6.15, 6.51], [-8.51, 4.92, 8.21], [-2.13, 3.69, 10.22], [-2.13, 6.15, 11.88], [-0.0, 4.92, 13.56], [-0.0, 7.38, 15.57], [-2.13, 6.15, 17.27], [-0.0, 4.92, 20.23], [-2.13, 3.69, 21.93], [-2.13, 6.15, 23.94], [-0.0, 4.92, 25.63], [-8.5, 0.05, 27.32], [-2.09, 6.18, 29.25], [-8.37, 4.93, 31.22], [-2.51, 5.28, 45.33], [-1.08, 6.82, 45.04], [-2.51, 7.33, 43.45], [-2.51, 5.22, 43.15], [-1.09, 5.72, 41.54], [-2.51, 7.29, 41.23], [-1.09, 0.41, 39.63], [-1.09, 5.68, 39.31], [-2.5, 6.18, 37.72], [-1.09, 0.38, 37.4], [-1.08, 4.56, 35.8], [-2.51, 6.15, 35.46], [-1.09, 6.63, 33.91], [-8.19, 0.83, 33.57], [-3.93, 1.59, 45.33], [-2.5, 3.13, 45.04], [-3.93, 3.64, 43.45], [-3.93, 1.53, 43.15], [-2.51, 2.03, 41.54], [-3.93, 3.6, 41.23], [-2.51, 4.1, 39.63], [-2.51, 1.99, 39.31], [-3.93, 2.49, 37.72], [-2.51, 4.07, 37.4], [-2.5, 0.87, 35.81], [-3.93, 2.46, 35.46], [-2.51, 2.95, 33.9], [-1.12, 4.52, 33.61], [-5.35, 5.28, 45.33], [-3.92, 6.82, 45.04], [-5.35, 7.33, 43.45], [-5.35, 5.22, 43.15], [-3.93, 5.72, 41.54], [-5.35, 7.29, 41.23], [-3.93, 0.41, 39.63], [-3.93, 5.68, 39.31], [-5.35, 6.17, 37.72], [-3.93, 0.38, 37.4], [-3.93, 4.56, 35.81], [-5.35, 6.14, 35.46], [-3.92, 6.64, 33.9], [-2.51, 0.85, 33.6], [-6.77, 1.59, 45.33], [-5.34, 3.13, 45.04], [-6.77, 3.64, 43.45], [-6.77, 1.53, 43.15], [-5.35, 2.03, 41.54], [-6.77, 3.6, 41.23], [-5.35, 4.1, 39.63], [-5.35, 1.99, 39.31], [-6.77, 2.49, 37.71], [-5.35, 4.07, 37.4], [-5.35, 0.87, 35.8], [-6.77, 2.45, 35.45], [-5.34, 2.95, 33.91], [-3.93, 4.54, 33.6], [-8.19, 5.28, 45.33], [-6.76, 6.82, 45.04], [-8.19, 7.33, 43.45], [-8.19, 5.22, 43.15], [-6.77, 5.72, 41.54], [-8.19, 7.29, 41.23], [-6.77, 0.41, 39.63], [-6.77, 5.68, 39.31], [-8.18, 6.18, 37.71], [-6.77, 0.38, 37.39], [-6.77, 4.56, 35.78], [-8.18, 6.14, 35.45], [-6.76, 6.62, 33.91], [-5.31, 0.83, 33.62], [-1.09, 1.59, 45.33], [-8.18, 3.13, 45.04], [-1.09, 3.64, 43.45], [-1.09, 1.53, 43.15], [-8.19, 2.03, 41.54], [-1.09, 3.6, 41.23], [-8.19, 4.1, 39.63], [-8.19, 1.99, 39.31], [-1.08, 2.49, 37.71], [-8.19, 4.07, 37.39], [-8.18, 0.87, 35.77], [-1.09, 2.45, 35.46], [-8.19, 2.93, 33.91], [-6.76, 4.52, 33.58]], "relaxed_positions_A": [[-4.26, 2.46, 6.51], [-2.12, 1.23, 8.21], [-4.26, 0.0, 10.22], [-4.26, 2.46, 11.88], [-2.13, 1.23, 13.56], [-2.13, 3.69, 15.57], [-4.26, 2.46, 17.27], [-2.13, 1.23, 20.23], [-4.26, 0.0, 21.93], [-4.26, 2.46, 23.94], [-2.13, 1.23, 25.63], [-2.15, 3.62, 27.39], [-4.31, 2.53, 29.27], [-2.18, 1.26, 30.97], [-6.39, 6.15, 6.51], [-4.25, 4.92, 8.21], [-6.39, 3.69, 10.22], [-6.39, 6.15, 11.88], [-4.26, 4.92, 13.56], [-4.26, 7.38, 15.57], [-6.39, 6.15, 17.27], [-4.26, 4.92, 20.23], [-6.39, 3.69, 21.93], [-6.39, 6.15, 23.94], [-4.26, 4.92, 25.63], [-4.25, 7.31, 27.39], [-6.4, 6.26, 29.26], [-4.22, 4.95, 30.97], [-8.52, 2.46, 6.51], [-6.38, 1.23, 8.21], [-8.52, 0.0, 10.22], [-8.52, 2.46, 11.88], [-6.39, 1.23, 13.56], [-6.39, 3.69, 15.57], [-8.52, 2.46, 17.27], [-6.39, 1.23, 20.23], [-8.52, 0.0, 21.93], [-8.52, 2.46, 23.94], [-6.39, 1.23, 25.63], [-6.41, 3.72, 27.25], [-8.51, 2.58, 29.25], [-6.56, 1.17, 31.22], [-2.13, 6.15, 6.51], [-8.51, 4.92, 8.21], [-2.13, 3.69, 10.22], [-2.13, 6.15, 11.88], [0.0, 4.92, 13.56], [0.0, 7.38, 15.57], [-2.13, 6.15, 17.27], [0.0, 4.92, 20.23], [-2.13, 3.69, 21.93], [-2.13, 6.15, 23.94], [0.0, 4.92, 25.63], [-8.5, 0.03, 27.24], [-2.09, 6.22, 29.27], [-8.37, 4.86, 31.22], [-2.51, 5.31, 45.36], [-1.08, 6.84, 45.07], [-2.5, 7.35, 43.49], [-2.5, 5.25, 43.19], [-1.08, 5.74, 41.57], [-2.5, 7.32, 41.26], [-1.08, 0.44, 39.66], [-1.08, 5.7, 39.34], [-2.5, 6.2, 37.75], [-1.08, 0.39, 37.44], [-1.08, 4.57, 35.84], [-2.5, 6.15, 35.54], [-1.09, 6.64, 33.96], [-8.19, 0.85, 33.66], [-3.93, 1.62, 45.36], [-2.5, 3.16, 45.07], [-3.92, 3.67, 43.49], [-3.92, 1.56, 43.19], [-2.5, 2.05, 41.57], [-3.92, 3.63, 41.26], [-2.5, 4.13, 39.66], [-2.5, 2.01, 39.34], [-3.92, 2.51, 37.75], [-2.5, 4.08, 37.45], [-2.5, 0.88, 35.86], [-3.92, 2.47, 35.54], [-2.51, 2.95, 33.97], [-1.12, 4.53, 33.68], [-5.35, 5.31, 45.36], [-3.92, 6.84, 45.07], [-5.34, 7.35, 43.49], [-5.34, 5.25, 43.19], [-3.92, 5.74, 41.57], [-5.34, 7.32, 41.26], [-3.92, 0.44, 39.66], [-3.92, 5.7, 39.34], [-5.34, 6.2, 37.75], [-3.92, 0.39, 37.45], [-3.92, 4.57, 35.86], [-5.34, 6.15, 35.54], [-3.92, 6.64, 33.97], [-2.5, 0.84, 33.67], [-6.77, 1.62, 45.36], [-5.34, 3.16, 45.07], [-6.76, 3.67, 43.49], [-6.76, 1.56, 43.19], [-5.34, 2.05, 41.57], [-6.76, 3.63, 41.26], [-5.34, 4.13, 39.66], [-5.34, 2.01, 39.34], [-6.76, 2.51, 37.74], [-5.34, 4.08, 37.44], [-5.35, 0.88, 35.84], [-6.76, 2.46, 35.52], [-5.33, 2.95, 33.96], [-3.92, 4.53, 33.67], [-8.19, 5.31, 45.36], [-6.76, 6.84, 45.07], [-8.18, 7.35, 43.49], [-8.18, 5.25, 43.19], [-6.76, 5.74, 41.57], [-8.18, 7.32, 41.26], [-6.76, 0.44, 39.66], [-6.76, 5.7, 39.34], [-8.18, 6.2, 37.74], [-6.76, 0.39, 37.44], [-6.77, 4.57, 35.82], [-8.18, 6.15, 35.52], [-6.75, 6.64, 33.96], [-5.31, 0.84, 33.68], [-1.09, 1.62, 45.36], [-8.18, 3.16, 45.07], [-1.08, 3.67, 43.49], [-1.08, 1.56, 43.19], [-8.18, 2.05, 41.57], [-1.08, 3.63, 41.26], [-8.18, 4.13, 39.66], [-8.18, 2.01, 39.34], [-1.08, 2.51, 37.75], [-8.18, 4.08, 37.44], [-8.18, 0.88, 35.82], [-1.08, 2.46, 35.53], [-8.19, 2.95, 33.96], [-6.75, 4.54, 33.66]], "largest_force_eV_per_A": 0.06}, "notes_on_the_results": {"warnings": ["Spin–orbit coupling may close or invert GeSb₂Te₄'s gap, so its edges may be out by a few tenths of an eV.", "The Fermi level has reached r²SCAN's own conduction band, whose carriers hold it back, so the barriers are less sure. The edges are read just behind the relaxed atoms.", "The comparison with measurements had no search of the whole zone, and took every spin–orbit shift from r²SCAN, so it doesn't test how the edges of GeSb₂Te₄ are found here."], "why_null": "Values of electron_barrier_eV, hole_barrier_eV and interface_dipole_eV that aren't known to be sound are left out."}, "run_times": ["structure search with the learned potential PET-MAD and D3 (140 atoms): 260 s on 16 vCPUs (AMD EPYC).", "r²SCAN+rVV10 potentials and edges of a bulk crystal in our DFT code (7 atoms): 18 s on 16 vCPUs (Intel Xeon).", "HSE06 band edges of a bulk crystal in our DFT code (7 atoms): 31 s on 16 vCPUs (AMD EPYC).", "r²SCAN+rVV10 relaxation of a slab in our DFT code, 3 runs (56 to 140 atoms): 42 to 443 s each on 16 vCPUs (Intel Xeon).", "r²SCAN+rVV10 single point of a slab in our DFT code, 3 runs (56 to 140 atoms): 65 to 472 s each on 16 vCPUs (AMD EPYC, Intel Xeon).", "HSE06 band edges of GeSb₂Te₄, at listed points and over the zone, in our DFT code (7 atoms): 35 s on 16 vCPUs (Intel Xeon).", "HSE06 band edges of GeSb₂Te₄ over the zone, without and with spin–orbit coupling, each started from r²SCAN, in our DFT code (7 atoms): 131 s on 16 vCPUs (Intel Xeon)."]}